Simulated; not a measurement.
{"formula": "CaBi2F12", "space_group": "P-1", "property": "surface energy and band edges", "of": {"face": "(0 1 0)", "termination": "2 F, with F (out of 4 F) at 0.10 Å, Bi at 1.13 Å, 3 F (out of 4 F) at 2.36 Å and Ca at 3.73 Å beneath it as cut"}, "method": {"name": "r²SCAN+rVV10 on a slab", "program": "dft"}, "notes": ["The cut isn't flat, but goes round some atoms.", "The cut breaks 4.5 Ca–F (2.25 Å) bonds per nm², for the two new faces together.", "The slab is bare and stoichiometric. A learned potential (PET-OMat) chose its cut and starting positions, from which r²SCAN+rVV10 relaxed it.", "The values leave out spin–orbit coupling.", "The remaining notes are on the crystal's structure and ground state.", "The gap of a halide in r²SCAN+rVV10 is typically 25 to 35% too narrow, by our tests."], "caution": "Some of these results are doubtful; see the notes after them.", "values": {"surface_energy_J_per_m2": null, "ionisation_energy_eV": null, "electron_affinity_eV": null}, "structure": {"cell": {"a": 5.082, "b": 5.732, "c": 8.792, "alpha": 104.57, "beta": 91.19, "gamma": 115.88}, "sites": [["Ca", "1a", 0, 0, 0], ["Bi", "2i", 0.2259, 0.4734, 0.7163], ["F", "2i", 0.1864, 0.7316, 0.6163], ["F", "2i", 0.1999, 0.7559, 0.2877], ["F", "2i", 0.2156, 0.7254, 0.9275], ["F", "2i", 0.2892, 0.2653, 0.8595], ["F", "2i", 0.2976, 0.2461, 0.531], ["F", "2i", 0.3304, 0.2846, 0.2187]], "relaxed_in": "r²SCAN+rVV10", "starting_structure": "a guess, made by putting other elements into another crystal's structure, and relaxing or resizing it with learned potentials", "slab": {"atoms": 45, "thickness_A": 14.8, "surface_cell": {"a": 5.08, "b": 8.79, "gamma": 88.8}}}, "ground_state": {"method": "r²SCAN+rVV10", "program": "dft", "energy_above_hull_meV_per_atom": 0, "magnetic_order": "none"}, "notes_on_the_results": {"notes": ["More than 3.5 Å below the face, neighbouring atoms move 0.6 Å against each other as the slab relaxes, so it may no longer be a piece of this crystal. So its figures are unreliable, and none is given as a value."], "on_the_method": {"known_error": "None applies, since it gives no value."}}, "run_times": {"this_property": ["The learned potential PET-OMat, first guess at the structure, which DFT may not use (15 atoms): 14 s on 4 vCPUs (Intel Xeon).", "The learned potential PET-OMat, screening and relaxations of candidate slabs, 3 runs (at most 128 atoms): from 4.1 min (1 face) to 17 min (16 faces) on 16 vCPUs (AMD EPYC), summing to 26 min.", "r²SCAN+rVV10 relaxation in a fixed cell, 7 runs (cell with vacuum): from 22 s (30 atoms, 12 k-points, 8 steps) to 2.8 min (45 atoms, 8 k-points, 12 steps) on 16 vCPUs, summing to 8.7 min.", "r²SCAN+rVV10 single point, 9 runs (cell with vacuum): from 9 s (30 atoms, 9 k-points) to 45 s (45 atoms, 12 k-points) on 16 vCPUs, summing to 4.2 min.", "r²SCAN+rVV10 single point, 3 runs (15 atoms): from 7 s (60 k-points) to 17 s (48 k-points) on 4 vCPUs, summing to 31 s.", "r²SCAN+rVV10 single point with band energies, 3 runs (cell with vacuum): from 39 s (45 atoms, 16 k-points, bands at 38 k-points) to 84 s (75 atoms, 12 k-points, bands at 22 k-points) on 16 vCPUs, summing to 2.9 min.", "r²SCAN+rVV10 single point with band energies, 2 runs (15 atoms, bands at 1 k-point): 5 s (24 k-points) and 6 s (32 k-points) on 4 vCPUs (AMD EPYC).", "HSE06 single point with band energies (15 atoms, 24 k-points, bands at 2 k-points): 17 s on 16 vCPUs (AMD EPYC).", "HSE06 single point, 2 runs (cell with vacuum): 84 s (30 atoms, 9 k-points) and 1.9 min (45 atoms, 6 k-points) on 16 vCPUs (Intel Xeon).", "Together these used 12 vCPU-hours.", "These runs were for 4 cuts of its faces together."]}}